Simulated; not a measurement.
{"series": "Core-level shifts of the host's atoms around a guest on a site of C next to Mg on a site of Si in 4H-SiC", "what_changes": "the guest and the charge, and with them at times the shape or the kind of site", "about": "These values are gathered from the members' own records, and the series may have further members that aren't given here. A pair of members is compared in the methods that have both. The methods disagree on it if two put it in opposite orders, each by more than any stated margin, and it's otherwise too close to tell if one is within that margin. Signs are counted likewise. A percentage is null where the mean size is within the margin. Agreement between methods doesn't show that they're right.", "quantities": [{"quantity": "the Si 2p shift of the defect's own Si, or else of the one whose bonds it changes most, or if our count of bonds finds none, of the one within 5.5 Å that has the largest initial-state shift, against its own site in the perfect crystal (or, if it's on none, the mean of the sites), in eV", "methods_and_checks": ["Each is a ΔSCF shift in VASP, with a whole core hole, on r²SCAN's structure in a cell of 160 sites, and is positive for a higher binding energy. A small v is a vacancy. This method missed its lab check: r²SCAN's shifts of hosts' atoms were a mean 56% off those measured for the same bonds at surfaces, at interfaces and in films, mostly too large at charged defects and too small at neutral ones, and its shifts of guests were 89% off. That of Si–H in silicon had the wrong sign, and no metal's line was checked. In our tests on a few gas molecules, the frozen core of this PAW file for Si made Si 2p shifts about 10% larger than all-electron ΔSCF's in PySCF with bonds to F or Cl, and about 20% with bonds to O."], "members": [{"member": "B_C–Mg_Si(-1)", "note": "The Si is on or near a site of its own, 1.9 Å from the nearest part of the defect, and has 3 C at 1.87 to 1.91 Å and 1 B at 1.92 Å. The site of C that holds B is of kind 2 of 2, which has 4 Si at 1.89 Å in the perfect crystal. The site of Si that holds Mg is of kind 2 of 2, which has 4 C at 1.89 to 1.90 Å in the perfect crystal.", "r²SCAN": -0.82, "HSE06": -0.77, "PBEsol": -0.8}, {"member": "Cl_C–Mg_Si(-1)", "note": "The Si is on or near a site of its own, 2.6 Å from the nearest part of the defect, and has 3 C at 1.85 Å and 3 Si at 2.46 to 2.48 Å. The site of C that holds Cl is of kind 1 of 2, which has 4 Si at 1.88 to 1.90 Å in the perfect crystal. The site of Si that holds Mg is of kind 1 of 2, which has 4 C at 1.88 to 1.89 Å in the perfect crystal. Another Si's initial-state shift in r²SCAN is the other way, +0.73 eV against this one's -0.97.", "r²SCAN": -1.43, "HSE06": -1.49, "PBEsol": -1.27}], "agreement": {"margin": 0.1, "all methods": {"on_each_member's_sign": {"agree": 2, "disagree": 0}, "on_each_pair's_order": {"agree": 1, "disagree": 0}}, "HSE06 against r²SCAN": {"on_each_member's_sign": {"agree": 2, "disagree": 0}, "on_each_pair's_order": {"agree": 1, "disagree": 0}, "mean_difference": -0.005, "mean_absolute_difference_as_percent_of_the_mean_size": 4.9, "mean_absolute_difference_in_changes_between_members_as_percent_of_their_mean_size": 18.0}, "PBEsol against r²SCAN": {"on_each_member's_sign": {"agree": 2, "disagree": 0}, "on_each_pair's_order": {"agree": 1, "disagree": 0}, "mean_difference": 0.09, "mean_absolute_difference_as_percent_of_the_mean_size": 8.0, "mean_absolute_difference_in_changes_between_members_as_percent_of_their_mean_size": 23.0}}}, {"quantity": "the C 1s shift of any C that is bonded to H, or else of the defect's own C, or else of the one whose bonds it changes most, or if our count of bonds finds none, of the one within 5.5 Å that has the largest initial-state shift, against its own site in the perfect crystal (or, if it's on none, the mean of the sites), in eV", "methods_and_checks": ["Each is a ΔSCF shift in VASP, with a whole core hole, on r²SCAN's structure in a cell of 160 sites, and is positive for a higher binding energy. A small v is a vacancy. This method missed its lab check: r²SCAN's shifts of hosts' atoms were a mean 56% off those measured for the same bonds at surfaces, at interfaces and in films, mostly too large at charged defects and too small at neutral ones, and its shifts of guests were 89% off. That of Si–H in silicon had the wrong sign, and no metal's line was checked."], "members": [{"member": "Cl_C–Mg_Si(+1)", "note": "The C is on or near a site of its own, 2.0 Å from the nearest part of the defect, and has 3 Si at 1.81 to 1.83 Å and 1 Mg at 2.01 Å. The site of C that holds Cl is of kind 2 of 2, which has 4 Si at 1.89 Å in the perfect crystal. The site of Si that holds Mg is of kind 2 of 2, which has 4 C at 1.89 to 1.90 Å in the perfect crystal. Another C's initial-state shift in r²SCAN is the other way, +0.75 eV against this one's -0.90.", "r²SCAN": -0.91, "HSE06": -0.93, "PBEsol": -0.84}, {"member": "F_C–Mg_Si(+1)", "note": "The C is on or near a site of its own, 2.1 Å from the nearest part of the defect, and has 3 Si at 1.81 to 1.83 Å and 1 Mg at 2.05 Å. The site of Si that holds Mg is of kind 1 of 2, which has 4 C at 1.88 to 1.89 Å in the perfect crystal. The site of C that holds F is of kind 1 of 2, which has 4 Si at 1.88 to 1.90 Å in the perfect crystal. Another C's initial-state shift in r²SCAN is the other way, +0.90 eV against this one's -0.92.", "r²SCAN": -0.92, "HSE06": -0.93, "PBEsol": -0.85}, {"member": "F_C–Mg_Si(-1)", "note": "The C is on or near a site of its own, 2.1 Å from the nearest part of the defect, and has 3 Si at 1.81 to 1.82 Å and 1 Mg at 2.06 Å. The site of C that holds F is of kind 2 of 2, which has 4 Si at 1.89 Å in the perfect crystal. The site of Si that holds Mg is of kind 2 of 2, which has 4 C at 1.89 to 1.90 Å in the perfect crystal.", "r²SCAN": -1.62, "HSE06": -1.65, "PBEsol": -1.54}], "agreement": {"margin": 0.1, "all methods": {"on_each_member's_sign": {"agree": 3, "disagree": 0}, "on_each_pair's_order": {"agree": 2, "disagree": 0, "too_close_to_tell": 1}}, "HSE06 against r²SCAN": {"on_each_member's_sign": {"agree": 3, "disagree": 0}, "on_each_pair's_order": {"agree": 2, "disagree": 0, "too_close_to_tell": 1}, "mean_difference": -0.02, "mean_absolute_difference_as_percent_of_the_mean_size": 1.7, "mean_absolute_difference_in_changes_between_members_as_percent_of_their_mean_size": 2.8}, "PBEsol against r²SCAN": {"on_each_member's_sign": {"agree": 3, "disagree": 0}, "on_each_pair's_order": {"agree": 2, "disagree": 0, "too_close_to_tell": 1}, "mean_difference": 0.0733, "mean_absolute_difference_as_percent_of_the_mean_size": 6.4, "mean_absolute_difference_in_changes_between_members_as_percent_of_their_mean_size": 1.4}}}]}